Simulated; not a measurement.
{"series": "Core-level shifts of Ru in α-Al₂O₃", "what_changes": "its site, its partner and the charge", "about": "These values are gathered from the members' own records, and the series may have further members that aren't given here. A pair of members is compared in the methods that have both. The methods disagree on it if two put it in opposite orders, each by more than any stated margin, and it's otherwise too close to tell if one is within that margin. Signs are counted likewise. A percentage is null where the mean size is within the margin. Agreement between methods doesn't show that they're right.", "quantities": [{"quantity": "its Ru 3d shift, against the line of Ru_Al(-1) in the same crystal, in eV", "methods_and_checks": ["Each is a ΔSCF shift in VASP, with a whole core hole, on r²SCAN's structure in a cell of 190 sites, and is positive for a higher binding energy. A small v is a vacancy. This method missed its lab check: r²SCAN's shifts of hosts' atoms were a mean 56% off those measured for the same bonds at surfaces, at interfaces and in films, mostly too large at charged defects and too small at neutral ones, and its shifts of guests were 89% off. That of Si–H in silicon had the wrong sign, and no metal's line was checked."], "members": [{"member": "Ru_i(+2)", "note": "The Ru has 6 O at 2.05 Å and 2 Al at 2.27 Å.", "r²SCAN": 2.61, "HSE06": 2.61, "PBEsol": 2.55}, {"member": "Ru_i(-2)", "note": "The Ru has 4 O at 2.03 to 2.62 Å and 5 Al at 2.18 to 2.62 Å.", "r²SCAN": -3.62, "HSE06": -3.98, "PBEsol": -3.25}], "agreement": {"margin": 0.1, "all methods": {"on_each_member's_sign": {"agree": 2, "disagree": 0}, "on_each_pair's_order": {"agree": 1, "disagree": 0}}, "HSE06 against r²SCAN": {"on_each_member's_sign": {"agree": 2, "disagree": 0}, "on_each_pair's_order": {"agree": 1, "disagree": 0}, "mean_difference": -0.18, "mean_absolute_difference_as_percent_of_the_mean_size": 5.8, "mean_absolute_difference_in_changes_between_members_as_percent_of_their_mean_size": 5.8}, "PBEsol against r²SCAN": {"on_each_member's_sign": {"agree": 2, "disagree": 0}, "on_each_pair's_order": {"agree": 1, "disagree": 0}, "mean_difference": 0.155, "mean_absolute_difference_as_percent_of_the_mean_size": 6.9, "mean_absolute_difference_in_changes_between_members_as_percent_of_their_mean_size": 6.9}}}]}